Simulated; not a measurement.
{"formula": "Rb2CdH4", "space_group": "Pnma", "property": "band gap", "method": {"name": "HSE06, without phonons or spin–orbit coupling, but for the values that name the coupling", "program": "dft", "known_error": "In our tests on crystals other than halides to which it gave 4 to 6 eV, HSE06 missed 14 measured band gaps by 0.4 eV on average, nearly always too narrow, and 28 edges of absorption by as much, either way."}, "notes": ["HSE06's band edges were sought on its k-mesh, at points where the ground state's bands lie at or near their edges, and where its own levels pointed to a narrower gap. So a place that symmetry doesn't fix is usually taken from those bands, and is only rough.", "Coordinates of k are in the reciprocal axes of the conventional cell."], "structure": {"cell": {"a": 8.321, "b": 6.248, "c": 11.015}, "sites": [["Rb", "4c", 0.0155, 0.25, 0.1899], ["Rb", "4c", 0.3381, 0.25, 0.9084], ["Cd", "4c", 0.2646, 0.25, 0.5811], ["H", "4c", 0.193, 0.25, 0.4232], ["H", "4c", 0.4828, 0.25, 0.59], ["H", "8d", 0.1835, 0.0106, 0.6538]], "relaxed_in": "r²SCAN", "starting_structure": "a guess, made by putting other elements into another crystal's structure, and relaxing or resizing it with learned potentials"}, "values": {"band_gap_eV": 4.87, "gap_type": "indirect", "valence_top_at": "near k = (0, 0.21, 0)", "conduction_bottom_at": "near k = (0, 0.33, 0)", "least_direct_gap_eV": 4.91, "least_direct_gap_at": "near k = (0, 0.33, 0)", "band_gap_with_spin_orbit_eV": 4.87}, "ground_state": {"method": "r²SCAN", "program": "dft", "energy_above_hull_meV_per_atom": 0, "band_gap_eV": 4.34, "magnetic_order": "none"}, "notes_on_the_results": {"notes": ["At their nearest, the two edges' k-points lie 0.13 Å⁻¹ apart.", "Spin–orbit coupling doesn't change the gap in r²SCAN on this structure, and so is taken not to change HSE06's."]}, "run_times": {"this_property": ["HSE06 single point with band energies (28 atoms, 12 k-points, bands at 10 k-points): 37 s on 16 vCPUs (Intel Xeon).", "r²SCAN+SOC single point with band energies (28 atoms, 16 k-points, with a search for the band edges over many further k-points): 31 s on 16 vCPUs (Intel Xeon).", "Together these used 18 vCPU-minutes.", "Of these, the runs added for a study of the band edges with spin–orbit coupling (methods run: r²SCAN+SOC) used 8.3 vCPU-minutes.", "A calculation may also rest on runs that weren't added for it."]}}